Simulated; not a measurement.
{"property": "nucleation of a metal on a surface: a small cluster, flat against heaped", "metal": "Zn", "atoms": 6, "substrate": "bare Ge(100), with buckled dimers (p(2×2))", "series": ["Zn clusters on bare Ge(100), with buckled dimers (p(2×2)), by the number of atoms", "Clusters of 6 atoms on bare Ge(100), with buckled dimers (p(2×2)), by the metal", "Clusters of 6 Zn atoms, by the substrate"], "slab": "The slab was cut from the bulk crystal, with 7 atomic layers and an H-capped back. The lowest 2 layers and their H are held. Its cell has 72 atoms. The p(2×2) buckling stands in for the real face's closely related c(4×2).", "method": "Plane-wave PAW DFT, with a dipole correction, a 2×2 k-mesh shifted off Γ and 0.03 eV of Gaussian smearing, from which the energies are extrapolated to none. r²SCAN+rVV10 (cutoff 510 eV) chose the structures. PBEsol (510 eV) and rev-vdW-DF2 (510 eV) relaxed those again wherever they give a value, with no wider search. All are on r²SCAN+rVV10's lattice. HSE06+D3(BJ) (510 eV) gives single points on r²SCAN+rVV10's structures. In the DFT code each final energy had a search for lower electronic states with collinear spins, which doesn't try every magnetic order. There is no spin–orbit, zero-point or thermal term, and no vibrations were calculated. The free atom is in each method's lowest state, which needn't be the real atom's.", "search": "The learned potentials PET-MAD-S v1.6.0 and PET-OMat-S v1.0.0 (with D3) and a third one relaxed 510 random, grown and altered starts, and any that split or came within 4.3 Å of its periodic image was dropped. r²SCAN+rVV10 at 450 eV on a 1×1 k-mesh shifted off Γ began to relax 24 of their low structures, and went on with 6, of which 3 had the full settings. A potential also chose some of the relaxations' steps, but every structure here ends on DFT's own forces (at most 0.06 eV/Å, or 0.08 in the other relaxed methods).", "definitions": "A cluster is heaped if an atom sits on top of others, or stands over 1.2 Å above one and clearly further from the slab, so an upright one counts. Any other is called flat, and can be tilted, puckered or even three-dimensional. Either may be a saddle. One under which a bond of the slab has parted counts apart, as reacted. Reactions, alloying and defects weren't searched for. But for their difference, the energies are of the lower of flat and heaped, and a positive binding is a gain.", "known_errors": "This method missed our own marks against measurements. In r²SCAN+rVV10, dimers' binding on metals had a median error of 47% (0.09 eV; always guessing the measured median gives 34%), too strong in 6 of 14, with the right sign in 10 of 11 changes over 0.1 eV. Lone atoms' binding, nearly all on metals, had a median error of 26% (0.53 eV; always guessing the measured median gives 15%), too strong in 21 of 26, with the right sign in 48 of 62 changes over 0.1 eV. Whether the flat cluster of six is the lower gave the observed wetting in 50 of 59 pairs, and wrongly said 'wets' in 9 and 'does not wet' in 0, while guessing that metals alone are wetted gets 50. No nitride, silica or passivated face was among these. A search of twice the effort from another seed, on 25 random pairs of this sort, ended over 0.1 eV lower for 8 of 129 structures and as much higher for 1 (by at most 1.2 eV, or 11% of that one's binding against free atoms). It found 6 forms that the first hadn't, and missed 3. With a denser mesh (and a metal one layer thicker) or a wider sheet, the binding per atom of 12 clusters of four against free atoms moved by at most 0.09 eV (2%). Heaped less flat moved by at most 0.11 eV (10% of its mean size), but for one case whose new search missed the lowest heap, by 2.0 eV.", "doubts": ["Some of these results are doubtful; see the notes after them."], "note": "Its heaped form reaches 2.4 Å deeper than the flat one, into the surface or a hollow of it, and so isn't a mound on top.", "energies_eV": {"heaped less flat, for the whole cluster (positive if flat is lower)": {"r²SCAN+rVV10": 0.94, "PBEsol": 0.72, "rev-vdW-DF2": 0.73, "HSE06+D3(BJ)": 0.72}, "binding per atom, against lone adatoms": {"r²SCAN+rVV10": 0.32, "PBEsol": 0.36, "rev-vdW-DF2": 0.18, "HSE06+D3(BJ)": 0.33}, "binding of the last atom, against a lone adatom": {"r²SCAN+rVV10": 0.53, "PBEsol": 0.51, "rev-vdW-DF2": 0.36}, "energy per atom over the bulk metal": {"r²SCAN+rVV10": 0.11, "PBEsol": 0.15, "rev-vdW-DF2": 0.07}, "binding per atom, against free atoms": {"r²SCAN+rVV10": 1.57, "PBEsol": 1.43, "rev-vdW-DF2": 1.04, "HSE06+D3(BJ)": 1.42}, "binding against two clusters, of 4 and 2 atoms": {"r²SCAN+rVV10": 0.93, "PBEsol": 0.92, "rev-vdW-DF2": 0.66, "HSE06+D3(BJ)": 0.91}, "binding against two clusters, of 3 and 3 atoms": {"r²SCAN+rVV10": 0.58, "PBEsol": 0.62, "rev-vdW-DF2": 0.42}}, "agreement_on_the_sign": {"heaped less flat, for the whole cluster (positive if flat is lower)": "all 4 methods agree", "binding per atom, against lone adatoms": "all 4 methods agree"}, "structures_in_r²SCAN+rVV10": {"surface_cell_ang": [[11.31, 0.0], [0.0, 11.31]], "flat": {"shape": "planar", "raised_atoms": 0, "distances_between_neighbours_ang": [2.43, 2.52, 2.52, 2.55, 2.55, 2.62], "each_atom's_nearest_in_the_slab_ang": ["Ge 2.59, Ge 2.59, Ge 2.81", "Ge 2.61, Ge 2.62, Ge 2.84", "Ge 2.68, Ge 2.69, Ge 2.83, Ge 2.84", "Ge 2.56, Ge 2.56, Ge 2.82", "Ge 2.42", "Ge 2.42"], "heights_over_the_clean_slab's_highest_atom_but_H_ang": [0.87, 0.87, 1.13, 0.87, 0.78, 0.78], "largest_move_of_a_slab_atom_but_H_ang": 0.86, "bader_charge_e": 1.17, "atoms'_Hirshfeld_moments_muB": [0.0, 0.0, 0.0, 0.0, 0.0, 0.0], "moment_of_the_cell_muB": 0.0, "highest_filled_and_lowest_empty_level_on_the_mesh_from_the_vacuum_eV": [-4.62, -3.86], "binding_within_the_cluster_lifted_off_and_frozen_eV": 0.9, "binding_of_that_frozen_cluster_to_the_slab_eV": 8.55, "distance_to_its_periodic_image_ang": 6.4, "atoms_from_its_middle_ang": ["Zn -4.07 4.07 -0.02", "Zn -2.35 2.35 -0.01", "Zn -0.51 0.50 0.25", "Zn 1.28 -1.28 -0.02", "Zn 1.92 -3.72 -0.10", "Zn 3.73 -1.92 -0.10"], "nearest_slab_atoms_ang": ["Ge 2.90 -5.66 -1.16", "Ge 5.66 -2.90 -1.16", "Ge 1.83 0.86 -1.31", "Ge -0.85 -1.83 -1.31", "Ge -6.48 3.86 -0.93", "Ge -3.85 6.49 -0.93", "Ge -0.06 2.71 -1.22", "Ge -2.71 0.06 -1.22", "Ge -4.83 4.84 -2.61", "Ge 0.92 -0.92 -2.79", "Ge -1.82 1.82 -2.74", "Ge 3.88 -3.88 -2.63"]}, "heaped": {"shape": "three-dimensional", "raised_atoms": 1, "distances_between_neighbours_ang": [2.44, 2.44, 2.52, 2.7, 2.7, 2.72, 2.73], "each_atom's_nearest_in_the_slab_ang": ["Ge 2.60, Ge 2.60, Ge 2.73, Ge 2.73, Ge 2.86, Ge 2.97", "Ge 2.43", "Ge 2.63, Ge 2.66", "Ge 2.43", "Ge 2.43", "Ge 2.43"], "heights_over_the_clean_slab's_highest_atom_but_H_ang": [-1.65, 0.91, 0.87, 0.9, 0.91, 0.9], "largest_move_of_a_slab_atom_but_H_ang": 0.9, "bader_charge_e": 1.43, "atoms'_Hirshfeld_moments_muB": [0.0, 0.0, 0.0, 0.0, 0.0, 0.0], "moment_of_the_cell_muB": 0.0, "highest_filled_and_lowest_empty_level_on_the_mesh_from_the_vacuum_eV": [-4.51, -4.11], "binding_within_the_cluster_lifted_off_and_frozen_eV": 1.5, "binding_of_that_frozen_cluster_to_the_slab_eV": 7.01, "distance_to_its_periodic_image_ang": 6.4, "atoms_from_its_middle_ang": ["Zn 0.00 0.00 -2.12", "Zn 0.87 2.59 0.44", "Zn -0.01 0.01 0.40", "Zn -0.83 -2.56 0.42", "Zn -2.59 -0.87 0.44", "Zn 2.56 0.83 0.42"], "nearest_slab_atoms_ang": ["Ge -4.76 -0.91 -0.65", "Ge 0.91 4.75 -0.65", "Ge 4.74 0.92 -0.64", "Ge -0.92 -4.74 -0.64", "Ge -1.51 -1.50 -3.62", "Ge 1.50 1.51 -3.62", "Ge -1.68 1.68 -0.78", "Ge 1.68 -1.68 -0.77", "Ge 2.97 0.02 -2.24", "Ge -0.02 -2.97 -2.24", "Ge 0.01 2.97 -2.24", "Ge -2.97 -0.01 -2.24", "Ge 0.00 0.00 -4.99"]}}, "states_in_HSE06+D3(BJ)": {"flat": {"moment_of_the_cell_muB": 0.0, "highest_filled_and_lowest_empty_level_on_the_mesh_from_the_vacuum_eV": [-4.64, -3.6]}, "heaped": {"moment_of_the_cell_muB": 0.0, "highest_filled_and_lowest_empty_level_on_the_mesh_from_the_vacuum_eV": [-4.49, -3.86]}, "clean slab": {"band_edges_from_the_vacuum_on_a_2x2_mesh_through_Gamma_eV": [-5.05, -4.41]}, "D3's_part_of_heaped_less_flat_which_can_jump_with_coordination_eV": -0.32}, "lone_adatom": {"binding_against_the_free_atom_eV": {"r²SCAN+rVV10": 1.25, "PBEsol": 1.07, "rev-vdW-DF2": 0.86, "HSE06+D3(BJ)": 1.09}, "in_r²SCAN+rVV10": {"each_atom's_nearest_in_the_slab_ang": ["Ge 2.48, Ge 2.57"], "heights_over_the_clean_slab's_highest_atom_but_H_ang": [0.46], "largest_move_of_a_slab_atom_but_H_ang": 0.73, "bader_charge_e": 0.32, "atoms'_Hirshfeld_moments_muB": [0.0], "moment_of_the_cell_muB": 0.0, "highest_filled_and_lowest_empty_level_on_the_mesh_from_the_vacuum_eV": [-4.84, -4.33]}}, "free_atom's_unpaired_electrons": {"r²SCAN+rVV10": 0.0, "PBEsol": 0.0, "rev-vdW-DF2": 0.0, "HSE06+D3(BJ)": 0.0}, "bulk_metal_cohesive_energy_eV": {"r²SCAN+rVV10": 1.69, "PBEsol": 1.58, "rev-vdW-DF2": 1.1}, "clean_slab_in_r²SCAN+rVV10": {"band_edges_from_the_vacuum_on_a_2x2_mesh_through_Gamma_eV": [-4.95, -4.65]}, "other_runs": "Those of the lone adatom, the clean slab and the other references are in this pair's record of two atoms, and each smaller cluster's in its own.", "notes_on_the_results": {"doubts": ["Under the heaped cluster, a slab atom over 4.5 Å away moved by 0.9 Å, so its energy may include a change of the surface itself.", "An atom of the heaped cluster lies 1.6 Å below the slab's highest atom but H, and so in the surface or a hollow of it."]}, "run_times": ["relaxations with a learned potential, and not DFT, 5 runs (78 atoms): 1 to 28 s each on one shared H100.", "search for a cluster's structures on the learned potential PET-MAD-S v1.6.0 (78 atoms): 559 s on 8 vCPUs (AMD EPYC).", "search for a cluster's structures on the learned potential PET-OMat-S v1.0.0 (78 atoms): 393 s on 8 vCPUs (AMD EPYC).", "r²SCAN+rVV10 points of a first look at a cluster, in the DFT code, 10 runs (78 atoms): 10 to 14 s each on one H100.", "r²SCAN+rVV10 points of a first look at a cluster (first steps chosen on PET-MAD-S v1.6.0, corrected to them), in the DFT code, 9 runs (78 atoms): 19 to 22 s each on one H100.", "r²SCAN+rVV10 points of a first look at a cluster (first steps chosen on PET-OMat-S v1.0.0, corrected to them), in the DFT code, 5 runs (78 atoms): 17 to 20 s each on one H100.", "r²SCAN+rVV10 points that relax a cluster, in the DFT code, 2 runs (78 atoms): 8 to 10 s each on one H100.", "r²SCAN+rVV10 points that relax a cluster (first steps chosen on PET-OMat-S v1.0.0, corrected to them), in the DFT code, 2 runs (78 atoms): 18 to 20 s each on one H100.", "r²SCAN+rVV10 points that relax a cluster (first steps chosen on PET-MAD-S v1.6.0, corrected to them), in the DFT code, 2 runs (78 atoms): 15 to 17 s each on one H100.", "r²SCAN+rVV10 points that relax a cluster, with the search for lower states, in the DFT code (78 atoms): 20 s on one H100.", "r²SCAN+rVV10 points that relax a cluster, with the search for lower states (first steps chosen on PET-MAD-S v1.6.0, corrected to them), in the DFT code (78 atoms): 33 s on one H100.", "r²SCAN+rVV10 points that relax a cluster, with the search for lower states (first steps chosen on PET-OMat-S v1.0.0, corrected to them), in the DFT code (78 atoms): 54 s on one H100.", "PBEsol points that relax a cluster, with the search for lower states, in the DFT code (78 atoms): 22 s on one H100.", "rev-vdW-DF2 points that relax a cluster, with the search for lower states, in the DFT code (78 atoms): 26 s on one H100.", "HSE06+D3(BJ) single point of a cluster on its slab, with the search for lower states, in the DFT code, 2 runs (78 atoms): 45 s each on one H100.", "r²SCAN+rVV10 single points of a cluster lifted off its slab, with the search for lower states, in the DFT code, 2 runs (6 atoms): 11 to 12 s each on one H100.", "PBEsol points that relax a cluster, with the search for lower states (first steps chosen on PET-OMat-S v1.0.0, corrected to them), in the DFT code (78 atoms): 25 s on one H100.", "rev-vdW-DF2 points that relax a cluster, with the search for lower states (first steps chosen on PET-OMat-S v1.0.0, corrected to them), in the DFT code (78 atoms): 28 s on one H100."]}